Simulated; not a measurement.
{"material": "Fmmm Cs₂P₃(001) on C2/c Bi₂Se₃O₁₀(110)", "family": "junctions of semiconductors and insulators", "design": {"substrate": "Bi2Se3O10", "film": "Cs2P3", "fit": 1}, "method": "One abrupt interface between two stoichiometric slabs in vacuum, at 0 K, with the film strained to the substrate. Indices are on the axes of each space group's standard setting. Each crystal was relaxed beforehand in r²SCAN+rVV10 in VASP. The learned potential PET-MAD ranked its faces and endings, and with D3 chose the arrangement, and but for magnetic metals and some other magnets set the film's thinning and inner displacements and each slab's far face, which DFT holds as they are. r²SCAN+rVV10 in our DFT code (PAW, 480 eV, dipole correction) relaxed up to 6 Å on each side of the interface, and the same atoms of each slab alone, for up to three pairs of endings. The values are those of the pair with the highest work of separation less the cost of its two cuts, which is the potential's less what the bare slabs gain in DFT. Band edges are those of the unstrained bulk crystals in HSE06, plus any spin–orbit shift, lined up by the atoms' potentials in each slab's middle, and followed to the interface along any field there. The spin–orbit shifts of Bi₂Se₃O₁₀ are HSE06's own, on that build. They're how far the whole zone's edges move, against the mean potential, when the coupling is turned on. The spin–orbit shifts of Cs₂P₃ are from r²SCAN in VASP.", "check_against_measurements": {"summary": "The valence offsets were compared with published measurements on 103 pairs, whatever face was measured, and the conduction offsets on 40, many of them derived from measured gaps. They were 0.91 and 0.93 eV off (root mean square). Half of the valence offsets were within 0.38 eV, but 19 missed by over 1 eV, and the worst by 3.9 eV. Sorted afterwards, those with a face that is said to be made neutral by a partly filled plane, or with a warning of a field, did no better than predicting no change, and those with a gap of over 6 eV were about 1.2 eV off. The work and the dipole are unchecked. About a fifth of the library was added after this comparison: most of its magnets, ordered alloys and semimetals, every crystal of over 24 atoms, and those with Pr, Nd or a noble gas.", "properties": {"valence offset": {"bar": "missed, with a mean error in a change of 0.92 eV, against a bar of 0.35 and 1.76 for predicting no change", "least_change_taken_as_resolved": "0.95 eV"}, "conduction offset": {"bar": "missed, with a mean error in a change of 0.70 eV, against a bar of 0.35 and 1.42 for predicting no change", "least_change_taken_as_resolved": "0.95 eV"}}}, "known_limit": "Our DFT code often warns that a k-mesh, which is shifted off Γ, lacks the crystal's symmetry. For 107 bulk crystals with that warning, the HSE06 gaps were within 0.1 eV of VASP's. Its effect on the slabs is untested.", "warnings": ["Only those faces of Bi₂Se₃O₁₀ that have small cells were tried, so it may have one of lower energy.", "Nothing tests how far the two crystals would react in time, or whether this interface could be grown. Other faces, endings or oxygen contents can give very different values."], "caution": "Some of these results are doubtful; see the notes after them.", "substrate": {"formula": "Bi2Se3O10", "space_group": "C2/c", "lattice_lengths_A": [15.754, 7.417, 8.029], "face": "(110)", "cells_in_the_ending": 1, "outer_planes_before_relaxing": "O, O at 0.3 Å, Se at 0.6 Å, O at 1.0 Å (the cut goes through a plane of O₂, and leaves it partly filled, with O)", "on_the_relaxed_bare_face": "each element's outermost atom lies at a depth of 0.0 Å for O, 0.4 Å for Se and 1.9 Å for Bi", "hse06_gap_eV": 4.45, "r2scan_rvv10_gap_without_spin_orbit_coupling_eV": 3.95, "spin_orbit_coupling_included": true, "bare_ionisation_energy_eV": 7.98, "bare_electron_affinity_eV": 3.53}, "film": {"formula": "Cs2P3", "space_group": "Fmmm", "lattice_lengths_A": [9.42, 9.976, 14.971], "face": "(001)", "cells_in_the_ending": 1, "outer_planes_before_relaxing": "Cs, P at 1.6 Å, P₂ at 2.7 Å (the cut goes through a plane of Cs₂, and leaves it partly filled, with Cs)", "on_the_relaxed_bare_face": "each element's outermost atom lies at a depth of 0.0 Å for Cs and 1.3 Å for P", "note": "The lattice lengths are the unstrained crystal's, and the bare levels the strained film's.", "hse06_gap_eV": 1.39, "r2scan_rvv10_gap_without_spin_orbit_coupling_eV": 1.02, "spin_orbit_coupling_included": true, "bare_ionisation_energy_eV": 1.65, "bare_electron_affinity_eV": 0.26}, "fit": "4 cells of Cs₂P₃(001) on 3 of Bi₂Se₃O₁₀(110), with [110] along [1-1-2], in 196.5 Å² and 390 atoms; the film is strained by +4.9% and −0.4% in the plane and −1.1% along its normal", "values": {"valence_offset_eV": 2.94, "conduction_offset_eV": -0.11, "work_of_separation_J_per_m2": 0.57, "shortest_distance_across_A": 2.43, "interface_dipole_eV": -3.39, "alignment": "between types I and II, as the two conduction edges are nearly level"}, "standard_errors": {}, "definitions": {"valence_offset_eV": "The film's valence edge less the substrate's.", "conduction_offset_eV": "The film's conduction edge less the substrate's.", "work_of_separation_J_per_m2": "The energy to part the interface into two relaxed slabs, with the film still strained.", "shortest_distance_across_A": "The shortest distance between an atom of the substrate and one of the film.", "interface_dipole_eV": "How far joining raises the film's levels against the substrate's, from where a common vacuum level puts them."}, "search": ["the learned potential PET-MAD, with D3's dispersion, relaxed 32 placings, and has a work of separation of 0.80 J/m² for this one", "Bi₂Se₃O₁₀ ends, before relaxing and in one cell of its face, in O, O at 0.3 Å, Se at 0.6 Å, O at 1.0 Å (the cut goes through a plane of O₂, and leaves it partly filled, with O)", "Cs₂P₃ ends, before relaxing and in one cell of its face, in Cs, P at 1.6 Å, P₂ at 2.7 Å (the cut goes through a plane of Cs₂, and leaves it partly filled, with Cs)"], "other_endings": [], "bonding": "shortest distance across 2.43 Å (P–Se, the film's atom first); contacts within 1.17 times their covalent radii and 0.7 Å of both atoms' shortest: P–Se 0.5 per nm² at 2.43 Å, Cs–O 10.7 per nm² at 2.81–3.42 Å, Cs–Se 0.5 per nm² at 3.58 Å", "structure": {"cell_A": [[-11.068, 8.159, 0.0], [-13.018, -8.159, 0.0], [0.0, 0.0, 57.6]], "symbols": "O O Se O Bi Se O O O O Se O O O Bi Bi O O O Se O O O O Se Bi O Se O O O O Se O Bi Se O O O O Se O O O Bi Bi O O O Se O O O O Se Bi O Se O O O O Se O Bi Se O O O O Se O O O Bi Bi O O O Se O O O O Se Bi O Se O O O O Se O Bi Se O O O O Se O O O Bi Bi O O O Se O O O O Se Bi O Se O O O O Se O Bi Se O O O O Se O O O Bi Bi O O O Se O O O O Se Bi O Se O O O O Se O Bi Se O O O O Se O O O Bi Bi O O O Se O O O O Se Bi O Se O O O O Se O Bi Se O O O O Se O O O Bi Bi O O O Se O O O O Se Bi O Se O O O O Se O Bi Se O O O O Se O O O Bi Bi O O O Se O O O O Se Bi O Se O O O O Se O Bi Se O O O O Se O O O Bi Bi O O O Se O O O O Se Bi O Se O O Cs P P P Cs Cs P P P Cs Cs P P P Cs Cs P P P Cs Cs P P P Cs Cs P P P Cs Cs P P P Cs Cs P P P Cs Cs P P P Cs Cs P P P Cs Cs P P P Cs Cs P P P Cs Cs P P P Cs Cs P P P Cs Cs P P P Cs Cs P P P Cs Cs P P P Cs Cs P P P Cs Cs P P P Cs Cs P P P Cs Cs P P P Cs Cs P P P Cs Cs P P P Cs Cs P P P Cs", "substrate_atoms": 270, "positions_from_the_learned_potential_A": [[-9.91, 3.97, 7.16], [-15.44, 4.83, 7.78], [-5.93, -2.82, 7.58], [-12.78, 4.72, 8.44], [-11.04, 3.43, 9.04], [-13.1, 6.4, 8.59], [-11.52, 0.77, 8.93], [-11.59, 6.99, 9.03], [-14.14, -0.12, 8.93], [-6.4, -2.96, 9.32], [-12.98, 0.8, 9.66], [-8.94, 2.33, 9.72], [-13.39, 2.4, 9.67], [-14.0, 6.28, 10.08], [-14.94, 4.25, 10.23], [-7.16, -1.37, 10.75], [-11.32, 4.76, 11.04], [-8.9, 0.13, 11.4], [-13.03, 0.24, 11.22], [-9.06, 1.76, 11.27], [-5.05, -2.7, 11.82], [-15.89, 2.53, 12.1], [-13.65, 4.17, 12.14], [-10.58, 2.01, 11.86], [-12.05, 4.43, 12.58], [-3.19, -0.47, 12.66], [-12.15, 6.11, 13.1], [-16.09, 4.95, 13.5], [-6.81, -0.14, 13.51], [-6.68, -2.99, 13.81], [-12.42, 1.03, 13.82], [-4.26, -1.81, 14.13], [-14.07, 1.26, 14.14], [-9.98, 0.1, 14.54], [-10.96, 6.66, 14.95], [-10.06, 1.76, 15.12], [-11.71, 4.23, 15.47], [-16.43, 1.88, 15.49], [-14.44, 3.77, 15.7], [-14.0, 0.76, 15.83], [-13.07, 4.41, 16.38], [-6.11, -2.19, 16.42], [-13.16, 6.05, 16.58], [-10.82, 1.45, 16.63], [-3.91, -0.52, 16.88], [-15.19, 1.93, 17.37], [-0.25, -0.03, 17.61], [-17.0, 3.53, 17.67], [-12.99, 3.6, 17.82], [-6.02, -2.99, 17.87], [-13.13, 0.66, 18.41], [-4.65, -2.36, 18.54], [-2.67, -0.47, 18.75], [-10.43, 5.34, 18.78], [-1.01, -0.34, 19.12], [-11.18, 2.91, 19.29], [-9.11, 1.32, 19.71], [-13.05, 0.16, 20.1], [-14.83, 3.23, 20.11], [-14.71, 0.38, 20.42], [-12.42, 4.4, 20.43], [-12.29, 1.56, 20.74], [-14.07, 4.63, 20.74], [-9.98, 3.47, 21.14], [-15.91, 1.87, 21.51], [-10.12, 5.11, 21.66], [-11.63, 7.51, 22.49], [-5.53, -2.66, 22.12], [-3.28, -1.11, 22.28], [-14.05, 4.12, 22.45], [-2.07, -0.31, 23.06], [-14.08, 1.15, 23.1], [-10.26, 1.35, 22.84], [-10.82, 4.75, 23.24], [-12.0, 2.83, 23.59], [-15.24, 5.36, 23.91], [-16.24, 3.32, 24.15], [-5.58, -0.92, 25.0], [-2.21, -0.81, 24.63], [-14.23, 0.72, 24.69], [-12.75, 4.51, 25.03], [-13.26, 1.78, 25.5], [-10.59, 2.51, 25.34], [-15.76, 0.66, 25.28], [-17.13, 3.15, 25.61], [-11.08, 6.16, 25.14], [-6.52, -3.36, 25.81], [-13.24, 4.52, 26.77], [-14.76, 5.16, 26.57], [-12.26, 5.88, 27.12], [-14.9, -4.19, 7.16], [-7.41, 4.83, 7.78], [-8.97, 5.34, 7.58], [-17.77, -3.44, 8.44], [-16.03, -4.72, 9.04], [-18.09, -1.76, 8.59], [-3.49, 0.77, 8.93], [-16.58, -1.16, 9.03], [-6.11, -0.12, 8.93], [-9.43, 5.19, 9.32], [-4.95, 0.8, 9.66], [-13.93, -5.83, 9.72], [-5.36, 2.4, 9.67], [-18.99, -1.88, 10.08], [-6.91, 4.25, 10.23], [-10.2, 6.79, 10.75], [-16.31, -3.4, 11.04], [-0.87, 0.13, 11.4], [-5.0, 0.24, 11.22], [-14.05, -6.39, 11.27], [-8.08, 5.46, 11.82], [-7.87, 2.53, 12.1], [-18.64, -3.99, 12.14], [-15.57, -6.15, 11.86], [-17.04, -3.73, 12.58], [-19.25, -0.47, 12.66], [-17.14, -2.05, 13.1], [-8.06, 4.95, 13.5], [-22.86, -0.14, 13.51], [-9.72, 5.17, 13.81], [-4.39, 1.03, 13.82], [-20.32, -1.81, 14.13], [-6.05, 1.26, 14.14], [-1.96, 0.1, 14.54], [-15.95, -1.5, 14.95], [-15.05, -6.4, 15.12], [-16.7, -3.93, 15.47], [-8.4, 1.88, 15.49], [-6.42, 3.77, 15.7], [-5.97, 0.76, 15.83], [-18.06, -3.75, 16.38], [-9.15, 5.97, 16.42], [-18.15, -2.11, 16.58], [-2.79, 1.45, 16.63], [-19.96, -0.52, 16.88], [-7.16, 1.93, 17.37], [-16.3, -0.03, 17.61], [-8.97, 3.53, 17.67], [-4.96, 3.6, 17.82], [-9.06, 5.17, 17.87], [-5.1, 0.66, 18.41], [-20.71, -2.36, 18.54], [-18.72, -0.47, 18.75], [-15.42, -2.82, 18.78], [-17.07, -0.34, 19.12], [-16.17, -5.24, 19.29], [-14.1, -6.84, 19.71], [-5.02, 0.16, 20.1], [-6.81, 3.23, 20.11], [-6.68, 0.38, 20.42], [-17.4, -3.75, 20.43], [-4.26, 1.56, 20.74], [-19.06, -3.53, 20.74], [-14.97, -4.69, 21.14], [-7.88, 1.87, 21.5], [-15.12, -3.04, 21.63], [-16.59, -0.64, 22.48], [-8.53, 5.44, 22.11], [-19.3, -1.15, 22.22], [-6.03, 4.09, 22.45], [-18.12, -0.32, 23.0], [-6.06, 1.08, 23.22], [-2.23, 1.32, 22.87], [-15.85, -3.41, 23.18], [-3.96, 2.81, 23.56], [-20.22, -2.84, 23.92], [-8.22, 3.36, 24.28], [-21.7, -0.87, 24.91], [-18.25, -0.81, 24.59], [-6.12, 0.65, 24.82], [-17.73, -3.68, 24.97], [-5.05, 1.67, 25.57], [-15.52, -5.54, 25.3], [-7.61, 0.66, 25.49], [-9.09, 3.2, 25.76], [-16.07, -1.95, 25.06], [-9.53, 4.84, 26.0], [-18.15, -3.66, 26.73], [-19.69, -3.09, 26.57], [-17.17, -2.27, 27.0], [-6.87, -4.19, 7.16], [-12.4, -3.33, 7.78], [-13.96, -2.82, 7.58], [-9.74, -3.44, 8.44], [-8.0, -4.72, 9.04], [-10.06, -1.76, 8.59], [-19.55, 0.77, 8.93], [-8.55, -1.16, 9.03], [-22.17, -0.12, 8.93], [-14.42, -2.96, 9.32], [-21.01, 0.8, 9.66], [-16.97, 2.33, 9.72], [-10.35, -5.76, 9.67], [-10.96, -1.88, 10.08], [-11.9, -3.91, 10.23], [-15.19, -1.37, 10.75], [-8.28, -3.4, 11.04], [-16.93, 0.13, 11.4], [-21.06, 0.24, 11.22], [-17.08, 1.76, 11.27], [-13.07, -2.7, 11.82], [-12.86, -5.63, 12.1], [-10.61, -3.99, 12.14], [-18.61, 2.01, 11.86], [-9.01, -3.73, 12.58], [-11.22, -0.47, 12.66], [-9.11, -2.05, 13.1], [-13.05, -3.21, 13.5], [-14.83, -0.14, 13.51], [-14.71, -2.99, 13.81], [-20.44, 1.03, 13.82], [-12.29, -1.81, 14.13], [-11.03, -6.9, 14.14], [-18.01, 0.1, 14.54], [-7.92, -1.5, 14.95], [-18.09, 1.76, 15.12], [-8.67, -3.93, 15.47], [-13.39, -6.27, 15.49], [-11.4, -4.39, 15.7], [-22.03, 0.76, 15.83], [-10.04, -3.75, 16.38], [-14.14, -2.19, 16.42], [-10.12, -2.11, 16.58], [-18.85, 1.45, 16.63], [-11.94, -0.52, 16.88], [-12.15, -6.23, 17.37], [-8.28, -0.03, 17.61], [-13.96, -4.63, 17.67], [-9.95, -4.55, 17.82], [-14.05, -2.99, 17.87], [-21.15, 0.66, 18.41], [-12.68, -2.36, 18.54], [-10.7, -0.47, 18.75], [-7.39, -2.82, 18.78], [-9.04, -0.34, 19.12], [-19.2, 2.91, 19.29], [-17.14, 1.32, 19.71], [-21.08, 0.16, 20.1], [-11.8, -4.93, 20.11], [-22.74, 0.38, 20.42], [-9.38, -3.75, 20.43], [-20.32, 1.56, 20.74], [-11.03, -3.53, 20.74], [-18.01, 3.47, 21.14], [-12.88, -6.29, 21.5], [-7.09, -3.03, 21.61], [-8.6, -0.62, 22.49], [-13.54, -2.69, 22.12], [-11.31, -1.09, 22.23], [-11.02, -4.04, 22.44], [-10.12, -0.28, 23.02], [-22.15, 1.07, 23.09], [-18.3, 1.3, 22.79], [-7.84, -3.41, 23.15], [-8.99, -5.37, 23.47], [-12.22, -2.8, 23.91], [-13.11, -4.85, 24.21], [-13.62, -0.82, 24.89], [-10.23, -0.79, 24.61], [-22.28, 0.68, 24.69], [-9.68, -3.68, 24.93], [-21.27, 1.75, 25.45], [-18.63, 2.45, 25.23], [-12.73, -7.5, 25.3], [-14.0, -4.89, 25.68], [-8.1, -1.96, 24.96], [-14.35, -3.22, 25.79], [-10.07, -3.73, 26.69], [-11.6, -3.11, 26.59], [-9.07, -2.36, 27.02], [-21.17, -0.31, 50.44], [-18.41, -2.35, 49.07], [-20.23, -2.67, 47.99], [-16.59, -2.02, 47.99], [-4.95, 2.9, 46.93], [-18.84, 0.56, 46.92], [-16.58, -2.02, 45.85], [-20.24, -2.69, 45.85], [-18.41, -2.35, 44.76], [-16.54, 0.71, 43.24], [-21.18, -0.31, 43.19], [-19.31, 2.76, 41.67], [-15.59, -1.7, 40.59], [-8.21, 5.16, 40.59], [-18.8, -0.15, 39.52], [-5.0, 3.61, 39.51], [-8.21, 5.17, 38.44], [-15.59, -1.7, 38.44], [-10.03, 4.79, 37.36], [-15.64, -4.39, 35.84], [-7.27, 2.75, 35.79], [-18.41, -2.34, 34.27], [-20.23, -2.7, 33.2], [-16.62, -1.98, 33.16], [-4.88, 2.9, 31.88], [-18.92, 0.62, 31.95], [-16.65, -1.97, 31.03], [-20.24, -2.68, 31.08], [-18.46, -2.34, 29.98], [-2.74, 0.38, 27.28], [-11.89, 1.73, 50.44], [-9.13, -0.31, 49.07], [-10.96, -0.64, 47.99], [-7.32, 0.02, 47.99], [-8.69, -3.22, 46.93], [-9.57, 2.59, 46.92], [-7.3, 0.02, 45.85], [-10.96, -0.65, 45.85], [-9.13, -0.31, 44.76], [-7.26, 2.75, 43.24], [-11.91, 1.73, 43.19], [-10.03, 4.8, 41.67], [-6.31, 0.34, 40.59], [-11.95, -0.96, 40.59], [-9.52, 1.89, 39.52], [-8.74, -2.5, 39.51], [-11.95, -0.95, 38.44], [-6.31, 0.34, 38.44], [-13.77, -1.33, 37.36], [-6.37, -2.35, 35.84], [-11.01, -3.37, 35.79], [-9.13, -0.3, 34.27], [-10.91, -0.64, 33.13], [-7.29, 0.06, 33.26], [-8.66, -3.26, 31.92], [-9.6, 2.69, 31.88], [-7.24, 0.07, 31.13], [-10.84, -0.6, 31.0], [-9.0, -0.25, 29.99], [-6.06, -1.99, 28.26], [-15.63, -4.39, 50.44], [-12.88, -6.43, 49.07], [-14.7, -6.75, 47.99], [-11.06, -6.1, 47.99], [-10.48, 6.98, 46.93], [-13.31, -3.52, 46.92], [-11.04, -6.1, 45.85], [-14.7, -6.77, 45.85], [-12.87, -6.43, 44.76], [-11.0, -3.37, 43.24], [-15.65, -4.39, 43.19], [-13.77, -1.32, 41.67], [-10.06, -5.78, 40.59], [-2.68, 1.08, 40.59], [-13.26, -4.23, 39.52], [-10.53, 7.69, 39.51], [-2.67, 1.09, 38.44], [-10.05, -5.78, 38.44], [-4.49, 0.71, 37.36], [-21.18, -0.31, 35.84], [-12.8, 6.83, 35.79], [-12.88, -6.42, 34.27], [-14.69, -6.79, 33.19], [-11.1, -6.07, 33.13], [-10.45, 6.92, 31.71], [-13.38, -3.41, 31.84], [-11.13, -6.06, 30.99], [-14.71, -6.74, 31.06], [-12.95, -6.37, 29.92], [-19.46, -0.03, 27.17], [-6.36, -2.35, 50.44], [-14.67, 3.77, 49.07], [-16.49, 3.44, 47.99], [-12.85, 4.1, 47.99], [-14.22, 0.86, 46.93], [-4.03, -1.48, 46.92], [-12.83, 4.1, 45.85], [-16.49, 3.43, 45.85], [-14.67, 3.77, 44.76], [-12.8, 6.83, 43.24], [-6.37, -2.35, 43.19], [-4.5, 0.72, 41.67], [-11.85, 4.42, 40.59], [-17.48, 3.12, 40.59], [-3.99, -2.19, 39.52], [-14.27, 1.58, 39.51], [-17.48, 3.13, 38.44], [-11.84, 4.42, 38.44], [-19.3, 2.75, 37.36], [-11.9, 1.73, 35.84], [-16.54, 0.71, 35.79], [-14.67, 3.78, 34.27], [-16.47, 3.42, 33.17], [-12.85, 4.1, 33.19], [-14.17, 0.86, 31.74], [-4.02, -1.41, 32.11], [-12.85, 4.16, 31.06], [-16.47, 3.55, 31.05], [-14.66, 3.91, 29.98], [-11.42, -0.01, 27.23]], "relaxed_positions_A": [[-9.91, 3.97, 7.16], [-15.44, 4.83, 7.78], [-5.93, -2.82, 7.58], [-12.78, 4.72, 8.44], [-11.04, 3.43, 9.04], [-13.1, 6.4, 8.59], [-11.52, 0.77, 8.93], [-11.59, 6.99, 9.03], [-14.14, -0.12, 8.93], [-6.4, -2.96, 9.32], [-12.98, 0.8, 9.66], [-8.94, 2.33, 9.72], [-13.39, 2.4, 9.67], [-14.0, 6.28, 10.08], [-14.94, 4.25, 10.23], [-7.16, -1.37, 10.75], [-11.32, 4.76, 11.04], [-8.9, 0.13, 11.4], [-13.03, 0.24, 11.22], [-9.06, 1.76, 11.27], [-5.05, -2.7, 11.82], [-15.89, 2.53, 12.1], [-13.65, 4.17, 12.14], [-10.58, 2.01, 11.86], [-12.05, 4.43, 12.58], [-3.19, -0.47, 12.66], [-12.15, 6.11, 13.1], [-16.09, 4.95, 13.5], [-6.81, -0.14, 13.51], [-6.68, -2.99, 13.81], [-12.42, 1.03, 13.82], [-4.26, -1.81, 14.13], [-14.07, 1.26, 14.14], [-9.98, 0.1, 14.54], [-10.96, 6.66, 14.95], [-10.06, 1.76, 15.12], [-11.71, 4.23, 15.47], [-16.43, 1.88, 15.49], [-14.44, 3.77, 15.7], [-14.0, 0.76, 15.83], [-13.07, 4.41, 16.38], [-6.11, -2.19, 16.42], [-13.16, 6.05, 16.58], [-10.82, 1.45, 16.63], [-3.91, -0.52, 16.88], [-15.19, 1.93, 17.37], [-0.25, -0.03, 17.61], [-17.0, 3.53, 17.67], [-12.99, 3.6, 17.82], [-6.02, -2.99, 17.87], [-13.13, 0.66, 18.41], [-4.65, -2.36, 18.54], [-2.67, -0.47, 18.75], [-10.43, 5.34, 18.78], [-1.01, -0.34, 19.12], [-11.18, 2.91, 19.29], [-9.11, 1.32, 19.71], [-13.05, 0.16, 20.1], [-14.83, 3.23, 20.11], [-14.71, 0.38, 20.42], [-12.42, 4.4, 20.43], [-12.29, 1.56, 20.74], [-14.07, 4.63, 20.74], [-9.98, 3.47, 21.14], [-15.88, 1.92, 21.56], [-9.99, 5.13, 21.69], [-11.56, 7.64, 22.43], [-5.45, -2.72, 22.1], [-3.16, -1.09, 22.16], [-14.07, 4.06, 22.4], [-2.03, -0.23, 22.97], [-14.13, 1.12, 23.04], [-10.19, 1.34, 22.81], [-10.69, 4.78, 23.22], [-12.06, 2.99, 23.58], [-14.85, 5.37, 24.26], [-16.11, 3.38, 24.33], [-5.58, -0.88, 24.96], [-2.2, -0.71, 24.56], [-14.24, 0.71, 24.64], [-12.8, 4.63, 24.77], [-13.28, 1.83, 25.39], [-10.56, 2.54, 25.27], [-15.75, 0.63, 25.26], [-17.11, 3.15, 25.69], [-11.22, 6.1, 25.25], [-6.58, -3.41, 25.96], [-13.5, 5.15, 27.68], [-14.78, 5.6, 26.56], [-12.18, 6.25, 27.19], [-14.9, -4.19, 7.16], [-7.41, 4.83, 7.78], [-8.97, 5.34, 7.58], [-17.77, -3.44, 8.44], [-16.03, -4.72, 9.04], [-18.09, -1.76, 8.59], [-3.49, 0.77, 8.93], [-16.58, -1.16, 9.03], [-6.11, -0.12, 8.93], [-9.43, 5.19, 9.32], [-4.95, 0.8, 9.66], [-13.93, -5.83, 9.72], [-5.36, 2.4, 9.67], [-18.99, -1.88, 10.08], [-6.91, 4.25, 10.23], [-10.2, 6.79, 10.75], [-16.31, -3.4, 11.04], [-0.87, 0.13, 11.4], [-5.0, 0.24, 11.22], [-14.05, -6.39, 11.27], [-8.08, 5.46, 11.82], [-7.87, 2.53, 12.1], [-18.64, -3.99, 12.14], [-15.57, -6.15, 11.86], [-17.04, -3.73, 12.58], [-19.25, -0.47, 12.66], [-17.14, -2.05, 13.1], [-8.06, 4.95, 13.5], [-22.86, -0.14, 13.51], [-9.72, 5.17, 13.81], [-4.39, 1.03, 13.82], [-20.32, -1.81, 14.13], [-6.05, 1.26, 14.14], [-1.96, 0.1, 14.54], [-15.95, -1.5, 14.95], [-15.05, -6.4, 15.12], [-16.7, -3.93, 15.47], [-8.4, 1.88, 15.49], [-6.42, 3.77, 15.7], [-5.97, 0.76, 15.83], [-18.06, -3.75, 16.38], [-9.15, 5.97, 16.42], [-18.15, -2.11, 16.58], [-2.79, 1.45, 16.63], [-19.96, -0.52, 16.88], [-7.16, 1.93, 17.37], [-16.3, -0.03, 17.61], [-8.97, 3.53, 17.67], [-4.96, 3.6, 17.82], [-9.06, 5.17, 17.87], [-5.1, 0.66, 18.41], [-20.71, -2.36, 18.54], [-18.72, -0.47, 18.75], [-15.42, -2.82, 18.78], [-17.07, -0.34, 19.12], [-16.17, -5.24, 19.29], [-14.1, -6.84, 19.71], [-5.02, 0.16, 20.1], [-6.81, 3.23, 20.11], [-6.68, 0.38, 20.42], [-17.4, -3.75, 20.43], [-4.26, 1.56, 20.74], [-19.06, -3.53, 20.74], [-14.97, -4.69, 21.14], [-7.89, 1.89, 21.56], [-15.11, -3.03, 21.64], [-16.55, -0.61, 22.52], [-8.38, 5.33, 22.12], [-19.22, -1.2, 22.27], [-6.03, 4.06, 22.42], [-18.08, -0.29, 23.03], [-6.13, 1.13, 23.22], [-2.19, 1.39, 22.83], [-15.76, -3.37, 23.2], [-4.06, 2.96, 23.65], [-20.01, -2.88, 24.11], [-8.08, 3.36, 24.45], [-21.6, -0.8, 24.94], [-18.27, -0.68, 24.64], [-6.14, 0.67, 24.81], [-17.86, -3.56, 24.82], [-5.09, 1.71, 25.55], [-15.55, -5.45, 25.3], [-7.63, 0.62, 25.5], [-9.12, 3.21, 25.84], [-16.3, -2.07, 25.23], [-9.56, 4.83, 26.09], [-18.38, -3.22, 27.76], [-19.74, -2.73, 26.92], [-17.13, -2.11, 27.27], [-6.87, -4.19, 7.16], [-12.4, -3.33, 7.78], [-13.96, -2.82, 7.58], [-9.74, -3.44, 8.44], [-8.0, -4.72, 9.04], [-10.06, -1.76, 8.59], [-19.55, 0.77, 8.93], [-8.55, -1.16, 9.03], [-22.17, -0.12, 8.93], [-14.42, -2.96, 9.32], [-21.01, 0.8, 9.66], [-16.97, 2.33, 9.72], [-10.35, -5.76, 9.67], [-10.96, -1.88, 10.08], [-11.9, -3.91, 10.23], [-15.19, -1.37, 10.75], [-8.28, -3.4, 11.04], [-16.93, 0.13, 11.4], [-21.06, 0.24, 11.22], [-17.08, 1.76, 11.27], [-13.07, -2.7, 11.82], [-12.86, -5.63, 12.1], [-10.61, -3.99, 12.14], [-18.61, 2.01, 11.86], [-9.01, -3.73, 12.58], [-11.22, -0.47, 12.66], [-9.11, -2.05, 13.1], [-13.05, -3.21, 13.5], [-14.83, -0.14, 13.51], [-14.71, -2.99, 13.81], [-20.44, 1.03, 13.82], [-12.29, -1.81, 14.13], [-11.03, -6.9, 14.14], [-18.01, 0.1, 14.54], [-7.92, -1.5, 14.95], [-18.09, 1.76, 15.12], [-8.67, -3.93, 15.47], [-13.39, -6.27, 15.49], [-11.4, -4.39, 15.7], [-22.03, 0.76, 15.83], [-10.04, -3.75, 16.38], [-14.14, -2.19, 16.42], [-10.12, -2.11, 16.58], [-18.85, 1.45, 16.63], [-11.94, -0.52, 16.88], [-12.15, -6.23, 17.37], [-8.28, -0.03, 17.61], [-13.96, -4.63, 17.67], [-9.95, -4.55, 17.82], [-14.05, -2.99, 17.87], [-21.15, 0.66, 18.41], [-12.68, -2.36, 18.54], [-10.7, -0.47, 18.75], [-7.39, -2.82, 18.78], [-9.04, -0.34, 19.12], [-19.2, 2.91, 19.29], [-17.14, 1.32, 19.71], [-21.08, 0.16, 20.1], [-11.8, -4.93, 20.11], [-22.74, 0.38, 20.42], [-9.38, -3.75, 20.43], [-20.32, 1.56, 20.74], [-11.03, -3.53, 20.74], [-18.01, 3.47, 21.14], [-12.88, -6.3, 21.58], [-6.99, -3.0, 21.62], [-8.54, -0.62, 22.42], [-13.5, -2.67, 22.04], [-11.26, -1.08, 22.16], [-11.03, -4.02, 22.44], [-10.07, -0.28, 22.96], [-22.12, 1.05, 23.03], [-18.29, 1.31, 22.72], [-7.79, -3.4, 23.16], [-8.96, -5.34, 23.46], [-12.26, -2.73, 23.9], [-13.15, -4.76, 24.19], [-13.56, -0.79, 24.83], [-10.19, -0.83, 24.53], [-22.26, 0.68, 24.64], [-9.64, -3.68, 24.91], [-21.29, 1.85, 25.34], [-18.56, 2.45, 25.16], [-12.71, -7.46, 25.23], [-14.01, -4.84, 25.69], [-8.02, -1.99, 24.95], [-14.37, -3.19, 25.86], [-10.09, -3.69, 26.65], [-11.63, -3.12, 26.5], [-9.12, -2.31, 26.98], [-21.28, -0.42, 50.11], [-18.52, -2.46, 48.74], [-20.34, -2.78, 47.66], [-16.7, -2.12, 47.66], [-5.06, 2.8, 46.6], [-18.95, 0.45, 46.59], [-16.69, -2.12, 45.52], [-20.35, -2.79, 45.52], [-18.52, -2.45, 44.43], [-16.65, 0.61, 42.91], [-21.29, -0.41, 42.86], [-19.42, 2.66, 41.34], [-15.7, -1.8, 40.26], [-8.32, 5.06, 40.25], [-18.91, -0.25, 39.18], [-5.11, 3.51, 39.18], [-8.32, 5.06, 38.11], [-15.7, -1.8, 38.11], [-10.14, 4.69, 37.03], [-15.75, -4.49, 35.5], [-7.38, 2.65, 35.46], [-18.52, -2.44, 33.94], [-20.35, -2.74, 32.86], [-16.74, -2.03, 32.83], [-4.95, 2.81, 31.59], [-19.05, 0.63, 31.87], [-16.67, -2.2, 30.69], [-20.37, -2.97, 30.73], [-18.66, -1.98, 29.83], [-2.76, 0.54, 27.28], [-12.0, 1.62, 50.11], [-9.25, -0.42, 48.74], [-11.07, -0.74, 47.66], [-7.43, -0.08, 47.66], [-8.8, -3.32, 46.6], [-9.68, 2.49, 46.59], [-7.41, -0.09, 45.52], [-11.07, -0.75, 45.52], [-9.24, -0.41, 44.43], [-7.37, 2.65, 42.91], [-12.02, 1.63, 42.86], [-10.14, 4.7, 41.34], [-6.43, 0.24, 40.26], [-12.06, -1.06, 40.25], [-9.63, 1.79, 39.18], [-8.85, -2.61, 39.18], [-12.06, -1.06, 38.11], [-6.42, 0.24, 38.11], [-13.88, -1.43, 37.03], [-6.48, -2.45, 35.5], [-11.12, -3.47, 35.46], [-9.25, -0.4, 33.94], [-11.06, -0.67, 32.79], [-7.35, -0.0, 32.97], [-8.8, -3.21, 31.61], [-9.74, 2.57, 31.66], [-7.32, 0.1, 30.85], [-10.96, -0.62, 30.66], [-9.07, -0.23, 29.7], [-6.03, -1.81, 28.2], [-15.74, -4.49, 50.11], [-12.99, -6.53, 48.74], [-14.81, -6.86, 47.66], [-11.17, -6.2, 47.66], [-10.59, 6.88, 46.6], [-13.42, -3.63, 46.59], [-11.15, -6.2, 45.52], [-14.81, -6.87, 45.52], [-12.99, -6.53, 44.43], [-11.12, -3.47, 42.91], [-15.76, -4.49, 42.86], [-13.88, -1.42, 41.34], [-10.17, -5.88, 40.26], [-2.79, 0.98, 40.25], [-13.38, -4.33, 39.18], [-10.64, 7.59, 39.18], [-2.79, 0.98, 38.11], [-10.16, -5.88, 38.11], [-4.61, 0.61, 37.03], [-21.29, -0.41, 35.5], [-12.91, 6.73, 35.46], [-12.99, -6.52, 33.94], [-14.81, -6.88, 32.83], [-11.17, -6.16, 32.81], [-10.57, 6.85, 31.36], [-13.41, -3.58, 31.46], [-11.16, -6.2, 30.66], [-14.79, -6.82, 30.69], [-12.98, -6.49, 29.58], [-19.55, 0.3, 27.2], [-6.47, -2.45, 50.11], [-14.78, 3.66, 48.74], [-16.6, 3.34, 47.66], [-12.96, 4.0, 47.66], [-14.33, 0.76, 46.6], [-4.14, -1.59, 46.59], [-12.95, 3.99, 45.52], [-16.61, 3.33, 45.52], [-14.78, 3.67, 44.43], [-12.91, 6.73, 42.91], [-6.48, -2.45, 42.86], [-4.61, 0.62, 41.34], [-11.96, 4.32, 40.26], [-17.6, 3.02, 40.25], [-4.1, -2.29, 39.18], [-14.38, 1.47, 39.18], [-17.6, 3.02, 38.11], [-11.96, 4.32, 38.11], [-19.42, 2.65, 37.03], [-12.01, 1.63, 35.5], [-16.66, 0.61, 35.46], [-14.78, 3.68, 33.94], [-16.67, 3.31, 32.93], [-13.0, 3.94, 32.77], [-14.34, 0.66, 31.61], [-4.11, -1.58, 31.71], [-13.05, 3.89, 30.66], [-16.72, 3.36, 30.79], [-14.96, 3.51, 29.66], [-11.44, 0.08, 27.1]], "largest_force_eV_per_A": 0.063}, "notes_on_the_results": {"warnings": ["Bi₂Se₃O₁₀'s bare levels, and so the dipole, are those of its partly filled plane, and may be far from a real surface's. So may the line-up, where the crystals hardly bond.", "Cs₂P₃'s bare levels, and so the dipole, are those of its partly filled plane, and may be far from a real surface's. So may the line-up, where the crystals hardly bond.", "The joined cell has next to no gap in r²SCAN, so the offsets depend on how the states there are filled.", "The joined cell has rearranged, moving an atom of Se in Bi₂Se₃O₁₀ by 1.9 Å and an atom of Cs in Cs₂P₃ by 3.2 Å, and another search could end elsewhere.", "The crystals have begun to react or mix, and the values include that. These atoms have lost at least half of their shortest bonds to their own crystal, and are bonded to the other: 3 Cs of Cs₂P₃ (from P to O).", "The comparison with measurements had no search of the whole zone, and took every spin–orbit shift from r²SCAN, so it doesn't test how the edges of Bi₂Se₃O₁₀ are found here."]}, "run_times": ["structure search with the learned potential PET-MAD and D3 (390 atoms): 1,966 s on 16 vCPUs (AMD EPYC).", "r²SCAN+rVV10 potentials and edges of a bulk crystal in our DFT code, 2 runs (10 to 30 atoms): 7 to 12 s each on 16 vCPUs (AMD EPYC).", "HSE06 band edges of a bulk crystal in our DFT code (30 atoms): 10 s on 60 vCPUs (AMD EPYC).", "HSE06 band edges of a bulk crystal in our DFT code (10 atoms): 12 s on 16 vCPUs (Intel Xeon).", "r²SCAN+rVV10 relaxation of a slab in our DFT code, 3 runs (390 atoms): 1,348 to 4,013 s each on 60 vCPUs (AMD EPYC).", "r²SCAN+rVV10 single point of a slab in our DFT code (390 atoms): 680 s on 60 vCPUs (Intel Xeon).", "r²SCAN+rVV10 relaxation of a slab in our DFT code, 2 runs (120 to 270 atoms): 301 to 539 s each on 16 vCPUs (Intel Xeon).", "r²SCAN+rVV10 single point of a slab in our DFT code, 2 runs (120 to 270 atoms): 167 to 549 s each on 16 vCPUs (Intel Xeon).", "HSE06 band edges of Bi₂Se₃O₁₀, at listed points and over the zone, in our DFT code (30 atoms): 31 s on 16 vCPUs (Intel Xeon).", "HSE06 band edges of Bi₂Se₃O₁₀ over the zone, without and with spin–orbit coupling, each started from r²SCAN, in our DFT code (30 atoms): 659 s on 16 vCPUs (Intel Xeon).", "HSE06 band edges of Cs₂P₃, at listed points and over the zone, in our DFT code (10 atoms): 24 s on 16 vCPUs (AMD EPYC)."]}